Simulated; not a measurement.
{"material": "R3m GeTe(11-20) on P6₃/mmc MoSe₂(0001)", "family": "junctions of semiconductors and insulators", "design": {"substrate": "MoSe2", "film": "GeTe", "fit": 1}, "method": "One abrupt interface between two stoichiometric slabs in vacuum, at 0 K, with the film strained to the substrate. Indices are on the axes of each space group's standard setting. Each crystal was relaxed beforehand in r²SCAN+rVV10 in VASP. The learned potential PET-MAD ranked its faces and endings, and with D3 chose the arrangement, and but for magnetic metals and some other magnets set the film's thinning and inner displacements and each slab's far face, which DFT holds as they are. r²SCAN+rVV10 in our DFT code (PAW, 480 eV, dipole correction) relaxed up to 6 Å on each side of the interface, and the same atoms of each slab alone, for up to three pairs of endings. The values are those of the pair with the highest work of separation less the cost of its two cuts, which is the potential's less what the bare slabs gain in DFT. Band edges are those of the unstrained bulk crystals in HSE06, plus any spin–orbit shift, lined up by the atoms' potentials in each slab's middle, and followed to the interface along any field there. The spin–orbit shifts of GeTe are HSE06's own, on that build. They're how far the whole zone's edges move, against the mean potential, when the coupling is turned on. The spin–orbit shifts of MoSe₂ are from r²SCAN in VASP.", "check_against_measurements": {"summary": "The valence offsets were compared with published measurements on 103 pairs, whatever face was measured, and the conduction offsets on 40, many of them derived from measured gaps. They were 0.91 and 0.93 eV off (root mean square). Half of the valence offsets were within 0.38 eV, but 19 missed by over 1 eV, and the worst by 3.9 eV. Sorted afterwards, those with a face that is said to be made neutral by a partly filled plane, or with a warning of a field, did no better than predicting no change, and those with a gap of over 6 eV were about 1.2 eV off. The work and the dipole are unchecked. About a fifth of the library was added after this comparison: most of its magnets, ordered alloys and semimetals, every crystal of over 24 atoms, and those with Pr, Nd or a noble gas.", "properties": {"valence offset": {"bar": "missed, with a mean error in a change of 0.92 eV, against a bar of 0.35 and 1.76 for predicting no change", "least_change_taken_as_resolved": "0.95 eV"}, "conduction offset": {"bar": "missed, with a mean error in a change of 0.70 eV, against a bar of 0.35 and 1.42 for predicting no change", "least_change_taken_as_resolved": "0.95 eV"}}}, "known_limit": "Our DFT code often warns that a k-mesh, which is shifted off Γ, lacks the crystal's symmetry. For 107 bulk crystals with that warning, the HSE06 gaps were within 0.1 eV of VASP's. Its effect on the slabs is untested.", "warnings": ["Nothing tests how far the two crystals would react in time, or whether this interface could be grown. Other faces, endings or oxygen contents can give very different values."], "caution": "Some of these results are doubtful; see the notes after them.", "substrate": {"formula": "MoSe2", "space_group": "P6_3/mmc", "lattice_lengths_A": [3.31, 3.31, 13.126], "face": "(0001)", "cells_in_the_ending": 1, "outer_planes_before_relaxing": "Se, Mo at 1.7 Å", "on_the_relaxed_bare_face": "each element's outermost atom lies at a depth of 0.0 Å for Se and 1.7 Å for Mo", "hse06_gap_eV": 1.39, "r2scan_rvv10_gap_without_spin_orbit_coupling_eV": 1.0, "spin_orbit_coupling_included": true, "bare_ionisation_energy_eV": 5.4, "bare_electron_affinity_eV": 4.01}, "film": {"formula": "GeTe", "space_group": "R3m", "lattice_lengths_A": [4.177, 4.177, 10.751], "face": "(11-20)", "cells_in_the_ending": 1, "outer_planes_before_relaxing": "GeTe, GeTe at 2.1 Å", "on_the_relaxed_bare_face": "each element's outermost atom lies at a depth of 0.0 Å for Te and 0.2 Å for Ge", "note": "The lattice lengths are the unstrained crystal's, and the bare levels the strained film's.", "hse06_gap_eV": 0.6, "r2scan_rvv10_gap_without_spin_orbit_coupling_eV": 0.55, "spin_orbit_coupling_included": true, "bare_ionisation_energy_eV": 4.68, "bare_electron_affinity_eV": 4.08}, "fit": "4 cells of GeTe(11-20) on 11 of MoSe₂(0001), with [1-10-1] along [5-4-10], in 104.4 Å² and 220 atoms; the film is strained by +1.4% and −0.7% in the plane and −0.5% along its normal", "values": {"valence_offset_eV": 0.67, "conduction_offset_eV": -0.12, "work_of_separation_J_per_m2": 0.29, "shortest_distance_across_A": 3.54, "interface_dipole_eV": -0.05, "alignment": "between types I and II, as the two conduction edges are nearly level"}, "standard_errors": {}, "definitions": {"valence_offset_eV": "The film's valence edge less the substrate's.", "conduction_offset_eV": "The film's conduction edge less the substrate's.", "work_of_separation_J_per_m2": "The energy to part the interface into two relaxed slabs, with the film still strained.", "shortest_distance_across_A": "The shortest distance between an atom of the substrate and one of the film.", "interface_dipole_eV": "How far joining raises the film's levels against the substrate's, from where a common vacuum level puts them."}, "search": ["the learned potential PET-MAD, with D3's dispersion, relaxed 32 placings, and has a work of separation of 0.32 J/m² for this one", "MoSe₂ ends, before relaxing and in one cell of its face, in Se, Mo at 1.7 Å", "GeTe ends, before relaxing and in one cell of its face, in GeTe, GeTe at 2.1 Å"], "other_endings": [], "bonding": "shortest distance across 3.54 Å (Te–Se, the film's atom first); contacts within 1.17 times their covalent radii and 0.7 Å of both atoms' shortest: none", "structure": {"cell_A": [[-1.655, 8.6, 0.0], [-11.585, -2.867, 0.0], [0.0, 0.0, 60.48]], "symbols": "Se Mo Se Se Mo Se Se Mo Se Se Mo Se Se Mo Se Se Mo Se Se Mo Se Se Mo Se Se Mo Se Se Mo Se Se Mo Se Se Mo Se Se Mo Se Se Mo Se Se Mo Se Se Mo Se Se Mo Se Se Mo Se Se Mo Se Se Mo Se Se Mo Se Se Mo Se Se Mo Se Se Mo Se Se Mo Se Se Mo Se Se Mo Se Se Mo Se Se Mo Se Se Mo Se Se Mo Se Se Mo Se Se Mo Se Se Mo Se Se Mo Se Se Mo Se Se Mo Se Se Mo Se Se Mo Se Se Mo Se Se Mo Se Se Mo Se Se Mo Se Se Mo Se Ge Te Ge Te Ge Te Ge Te Ge Te Ge Te Ge Te Ge Te Ge Te Ge Te Ge Te Ge Te Ge Te Ge Te Ge Te Ge Te Ge Te Ge Te Ge Te Ge Te Ge Te Ge Te Ge Te Ge Te Ge Te Ge Te Ge Te Ge Te Ge Te Ge Te Ge Te Ge Te Ge Te Ge Te Ge Te Ge Te Ge Te Ge Te Ge Te Ge Te Ge Te Ge Te Ge Te Ge Te", "substrate_atoms": 132, "positions_from_the_learned_potential_A": [[-8.27, 0.96, 6.64], [-9.93, 1.91, 8.3], [-8.27, 0.95, 9.95], [-9.93, 1.91, 13.23], [-8.27, 0.96, 14.89], [-9.93, 1.91, 16.55], [-8.27, 0.96, 19.8], [-9.93, 1.91, 21.46], [-8.27, 0.96, 23.11], [-9.93, 1.92, 26.4], [-8.27, 0.96, 28.05], [-9.92, 1.93, 29.7], [-9.93, 3.82, 6.64], [-11.58, 4.78, 8.3], [-9.93, 3.82, 9.95], [-11.58, 4.78, 13.23], [-9.93, 3.82, 14.89], [-11.58, 4.78, 16.55], [-9.93, 3.82, 19.8], [-11.58, 4.78, 21.46], [-9.93, 3.82, 23.11], [-11.58, 4.79, 26.39], [-9.93, 3.83, 28.04], [-11.58, 4.79, 29.7], [-4.96, 0.96, 6.64], [-6.62, 1.91, 8.3], [-4.96, 0.95, 9.95], [-6.62, 1.91, 13.23], [-4.96, 0.96, 14.89], [-6.62, 1.91, 16.55], [-4.96, 0.96, 19.8], [-6.62, 1.91, 21.46], [-4.96, 0.96, 23.11], [-6.62, 1.91, 26.38], [-4.96, 0.96, 28.02], [-6.59, 1.93, 29.67], [-6.62, 3.82, 6.64], [-8.27, 4.78, 8.3], [-6.62, 3.82, 9.95], [-8.27, 4.78, 13.23], [-6.62, 3.82, 14.89], [-8.27, 4.78, 16.55], [-6.62, 3.82, 19.8], [-8.27, 4.78, 21.46], [-6.62, 3.82, 23.11], [-8.27, 4.79, 26.39], [-6.59, 3.83, 28.02], [-8.25, 4.77, 29.66], [-8.27, 6.69, 6.64], [-8.27, -0.96, 8.3], [-8.27, 6.69, 9.95], [-8.27, -0.96, 13.23], [-8.27, 6.69, 14.89], [-8.27, -0.96, 16.55], [-8.27, 6.69, 19.8], [-8.27, -0.96, 21.46], [-8.27, 6.69, 23.11], [-8.27, -0.95, 26.4], [-8.26, 6.7, 28.04], [-8.26, -0.95, 29.7], [-1.65, 0.96, 6.64], [-3.31, 1.91, 8.3], [-1.65, 0.95, 9.95], [-3.31, 1.91, 13.23], [-1.66, 0.96, 14.89], [-3.31, 1.91, 16.55], [-1.66, 0.96, 19.8], [-3.31, 1.91, 21.46], [-1.66, 0.96, 23.11], [-3.3, 1.93, 26.37], [-1.64, 0.98, 28.02], [-3.32, 1.91, 29.66], [-3.31, 3.82, 6.64], [-4.96, 4.78, 8.3], [-3.31, 3.82, 9.95], [-4.96, 4.78, 13.23], [-3.31, 3.82, 14.89], [-4.96, 4.78, 16.55], [-3.31, 3.82, 19.8], [-4.96, 4.78, 21.46], [-3.31, 3.82, 23.11], [-4.95, 4.79, 26.37], [-3.3, 3.84, 28.04], [-4.96, 4.79, 29.7], [-4.96, 6.69, 6.64], [-4.96, -0.96, 8.3], [-4.96, 6.69, 9.95], [-4.96, -0.96, 13.23], [-4.96, 6.69, 14.89], [-4.96, -0.96, 16.55], [-4.96, 6.69, 19.8], [-4.96, -0.96, 21.46], [-4.96, 6.69, 23.11], [-4.96, -0.95, 26.37], [-4.96, 6.7, 28.03], [-4.95, -0.94, 29.7], [-9.93, -1.91, 6.64], [-11.58, -0.96, 8.3], [-9.93, -1.91, 9.95], [-11.58, -0.96, 13.23], [-9.93, -1.91, 14.89], [-11.58, -0.96, 16.55], [-9.93, -1.91, 19.8], [-11.58, -0.96, 21.46], [-9.93, -1.91, 23.11], [-11.56, -0.94, 26.39], [-9.92, -1.9, 28.05], [-11.58, -0.95, 29.71], [-11.58, 0.96, 6.64], [-1.65, 4.78, 8.3], [-11.58, 0.95, 9.95], [-1.66, 4.78, 13.23], [-11.58, 0.96, 14.89], [-1.66, 4.78, 16.55], [-11.58, 0.96, 19.8], [-1.66, 4.78, 21.46], [-11.58, 0.96, 23.11], [-1.64, 4.79, 26.39], [-11.58, 0.97, 28.06], [-1.65, 4.8, 29.7], [-1.65, 6.69, 6.64], [-3.31, 7.64, 8.3], [-1.65, 6.69, 9.95], [-3.31, 7.64, 13.23], [-1.66, 6.69, 14.89], [-3.31, 7.64, 16.55], [-1.66, 6.69, 19.8], [-3.31, 7.64, 21.46], [-1.66, 6.69, 23.11], [-3.3, 7.66, 26.39], [-1.64, 6.7, 28.04], [-3.31, 7.67, 29.66], [-5.38, 1.8, 53.54], [-2.2, 2.64, 53.84], [-2.74, 4.61, 51.96], [-5.54, 4.07, 51.76], [-5.33, 1.57, 49.52], [-2.23, 2.61, 49.61], [-2.77, 4.4, 47.54], [-5.53, 4.01, 47.54], [-5.25, 1.54, 45.46], [-2.22, 2.58, 45.46], [-2.77, 4.4, 43.38], [-5.53, 4.01, 43.38], [-5.25, 1.54, 41.31], [-2.22, 2.58, 41.31], [-2.77, 4.4, 39.23], [-5.53, 4.01, 39.23], [-5.34, 1.56, 37.21], [-2.24, 2.57, 37.2], [-2.79, 4.58, 34.9], [-5.56, 4.06, 34.94], [-5.44, 1.76, 33.12], [-2.25, 2.63, 33.03], [-11.17, 0.36, 53.54], [-7.99, 1.2, 53.84], [-8.54, 3.17, 51.96], [-11.33, 2.63, 51.76], [-11.13, 0.14, 49.52], [-8.02, 1.18, 49.61], [-8.56, 2.97, 47.54], [-11.32, 2.58, 47.54], [-11.05, 0.1, 45.46], [-8.02, 1.15, 45.46], [-8.56, 2.97, 43.38], [-11.32, 2.58, 43.38], [-11.05, 0.1, 41.31], [-8.02, 1.15, 41.31], [-8.56, 2.97, 39.23], [-11.32, 2.58, 39.23], [-11.14, 0.12, 37.21], [-8.03, 1.17, 37.19], [-8.58, 3.15, 34.86], [-11.35, 2.6, 34.97], [-11.23, 0.33, 33.1], [-8.05, 1.17, 33.02], [-6.21, 6.1, 53.54], [-3.03, 6.94, 53.84], [-1.92, 0.31, 51.96], [-4.71, -0.23, 51.76], [-6.16, 5.87, 49.52], [-3.06, 6.91, 49.61], [-1.94, 0.1, 47.54], [-4.71, -0.29, 47.54], [-6.08, 5.84, 45.46], [-3.05, 6.88, 45.46], [-1.94, 0.1, 43.38], [-4.71, -0.29, 43.38], [-6.08, 5.84, 41.31], [-3.05, 6.88, 41.31], [-1.94, 0.1, 39.23], [-4.71, -0.29, 39.23], [-6.17, 5.85, 37.21], [-3.07, 6.89, 37.19], [-1.96, 0.27, 34.86], [-4.74, -0.25, 34.95], [-6.28, 6.08, 33.11], [-3.07, 6.84, 33.07], [-12.0, 4.66, 53.54], [-8.82, 5.5, 53.84], [-7.71, -1.13, 51.96], [-10.5, -1.67, 51.76], [-11.95, 4.44, 49.52], [-8.85, 5.48, 49.61], [-7.74, -1.33, 47.54], [-10.5, -1.72, 47.54], [-11.87, 4.4, 45.46], [-8.84, 5.44, 45.46], [-7.74, -1.33, 43.38], [-10.5, -1.72, 43.38], [-11.87, 4.4, 41.31], [-8.84, 5.44, 41.31], [-7.74, -1.33, 39.23], [-10.5, -1.72, 39.23], [-11.96, 4.42, 37.22], [-8.86, 5.46, 37.19], [-7.76, -1.13, 34.89], [-10.53, -1.67, 34.96], [-12.05, 4.62, 33.15], [-8.91, 5.53, 33.03]], "relaxed_positions_A": [[-8.27, 0.96, 6.64], [-9.93, 1.91, 8.3], [-8.27, 0.95, 9.95], [-9.93, 1.91, 13.23], [-8.27, 0.96, 14.89], [-9.93, 1.91, 16.55], [-8.27, 0.96, 19.8], [-9.93, 1.91, 21.46], [-8.27, 0.96, 23.11], [-9.92, 1.92, 26.36], [-8.27, 0.96, 28.02], [-9.92, 1.92, 29.68], [-9.93, 3.82, 6.64], [-11.58, 4.78, 8.3], [-9.93, 3.82, 9.95], [-11.58, 4.78, 13.23], [-9.93, 3.82, 14.89], [-11.58, 4.78, 16.55], [-9.93, 3.82, 19.8], [-11.58, 4.78, 21.46], [-9.93, 3.82, 23.11], [-11.58, 4.79, 26.36], [-9.92, 3.83, 28.01], [-11.58, 4.78, 29.67], [-4.96, 0.96, 6.64], [-6.62, 1.91, 8.3], [-4.96, 0.95, 9.95], [-6.62, 1.91, 13.23], [-4.96, 0.96, 14.89], [-6.62, 1.91, 16.55], [-4.96, 0.96, 19.8], [-6.62, 1.91, 21.46], [-4.96, 0.96, 23.11], [-6.62, 1.91, 26.34], [-4.96, 0.96, 27.99], [-6.59, 1.93, 29.65], [-6.62, 3.82, 6.64], [-8.27, 4.78, 8.3], [-6.62, 3.82, 9.95], [-8.27, 4.78, 13.23], [-6.62, 3.82, 14.89], [-8.27, 4.78, 16.55], [-6.62, 3.82, 19.8], [-8.27, 4.78, 21.46], [-6.62, 3.82, 23.11], [-8.27, 4.79, 26.35], [-6.6, 3.83, 27.99], [-8.25, 4.77, 29.65], [-8.27, 6.69, 6.64], [-8.27, -0.96, 8.3], [-8.27, 6.69, 9.95], [-8.27, -0.96, 13.23], [-8.27, 6.69, 14.89], [-8.27, -0.96, 16.55], [-8.27, 6.69, 19.8], [-8.27, -0.96, 21.46], [-8.27, 6.69, 23.11], [-8.27, -0.95, 26.36], [-8.27, 6.7, 28.02], [-8.27, -0.95, 29.68], [-1.65, 0.96, 6.64], [-3.31, 1.91, 8.3], [-1.65, 0.95, 9.95], [-3.31, 1.91, 13.23], [-1.66, 0.96, 14.89], [-3.31, 1.91, 16.55], [-1.66, 0.96, 19.8], [-3.31, 1.91, 21.46], [-1.66, 0.96, 23.11], [-3.3, 1.93, 26.34], [-1.65, 0.97, 28.0], [-3.32, 1.91, 29.65], [-3.31, 3.82, 6.64], [-4.96, 4.78, 8.3], [-3.31, 3.82, 9.95], [-4.96, 4.78, 13.23], [-3.31, 3.82, 14.89], [-4.96, 4.78, 16.55], [-3.31, 3.82, 19.8], [-4.96, 4.78, 21.46], [-3.31, 3.82, 23.11], [-4.95, 4.79, 26.35], [-3.3, 3.83, 28.02], [-4.96, 4.79, 29.68], [-4.96, 6.69, 6.64], [-4.96, -0.96, 8.3], [-4.96, 6.69, 9.95], [-4.96, -0.96, 13.23], [-4.96, 6.69, 14.89], [-4.96, -0.96, 16.55], [-4.96, 6.69, 19.8], [-4.96, -0.96, 21.46], [-4.96, 6.69, 23.11], [-4.96, -0.96, 26.35], [-4.96, 6.7, 28.01], [-4.96, -0.94, 29.67], [-9.93, -1.91, 6.64], [-11.58, -0.96, 8.3], [-9.93, -1.91, 9.95], [-11.58, -0.96, 13.23], [-9.93, -1.91, 14.89], [-11.58, -0.96, 16.55], [-9.93, -1.91, 19.8], [-11.58, -0.96, 21.46], [-9.93, -1.91, 23.11], [-11.57, -0.94, 26.36], [-9.92, -1.9, 28.02], [-11.58, -0.95, 29.68], [-11.58, 0.96, 6.64], [-1.65, 4.78, 8.3], [-11.58, 0.95, 9.95], [-1.66, 4.78, 13.23], [-11.58, 0.96, 14.89], [-1.66, 4.78, 16.55], [-11.58, 0.96, 19.8], [-1.66, 4.78, 21.46], [-11.58, 0.96, 23.11], [-1.64, 4.79, 26.36], [-11.58, 0.97, 28.02], [-1.65, 4.79, 29.68], [-1.65, 6.69, 6.64], [-3.31, 7.64, 8.3], [-1.65, 6.69, 9.95], [-3.31, 7.64, 13.23], [-1.66, 6.69, 14.89], [-3.31, 7.64, 16.55], [-1.66, 6.69, 19.8], [-3.31, 7.64, 21.46], [-1.66, 6.69, 23.11], [-3.3, 7.65, 26.35], [-1.65, 6.7, 28.01], [-3.31, 7.67, 29.64], [-5.39, 1.76, 53.53], [-2.21, 2.6, 53.82], [-2.75, 4.57, 51.95], [-5.55, 4.03, 51.74], [-5.34, 1.53, 49.51], [-2.24, 2.57, 49.59], [-2.78, 4.36, 47.52], [-5.54, 3.97, 47.52], [-5.26, 1.5, 45.45], [-2.23, 2.54, 45.45], [-2.78, 4.36, 43.37], [-5.54, 3.97, 43.37], [-5.26, 1.5, 41.29], [-2.23, 2.54, 41.29], [-2.78, 4.36, 39.22], [-5.54, 3.97, 39.22], [-5.34, 1.54, 37.22], [-2.24, 2.58, 37.15], [-2.78, 4.57, 34.92], [-5.57, 4.05, 34.96], [-5.46, 1.76, 33.14], [-2.24, 2.64, 33.03], [-11.18, 0.33, 53.53], [-8.0, 1.17, 53.82], [-8.55, 3.13, 51.95], [-11.34, 2.59, 51.74], [-11.14, 0.1, 49.51], [-8.03, 1.14, 49.59], [-8.57, 2.93, 47.52], [-11.34, 2.54, 47.52], [-11.06, 0.06, 45.45], [-8.03, 1.11, 45.45], [-8.57, 2.93, 43.37], [-11.34, 2.54, 43.37], [-11.06, 0.06, 41.29], [-8.03, 1.11, 41.29], [-8.57, 2.93, 39.22], [-11.34, 2.54, 39.22], [-11.14, 0.1, 37.22], [-8.03, 1.17, 37.13], [-8.57, 3.13, 34.91], [-11.36, 2.59, 35.0], [-11.24, 0.33, 33.16], [-8.05, 1.19, 33.03], [-6.22, 6.06, 53.53], [-3.04, 6.9, 53.82], [-1.93, 0.27, 51.95], [-4.72, -0.27, 51.74], [-6.17, 5.83, 49.51], [-3.07, 6.87, 49.59], [-1.95, 0.06, 47.52], [-4.72, -0.33, 47.52], [-6.09, 5.8, 45.45], [-3.06, 6.84, 45.45], [-1.95, 0.06, 43.37], [-4.72, -0.33, 43.37], [-6.09, 5.8, 41.29], [-3.06, 6.84, 41.29], [-1.95, 0.06, 39.22], [-4.72, -0.33, 39.22], [-6.17, 5.83, 37.22], [-3.07, 6.89, 37.14], [-1.95, 0.26, 34.91], [-4.75, -0.25, 34.97], [-6.3, 6.08, 33.13], [-3.06, 6.88, 33.08], [-12.01, 4.63, 53.53], [-8.83, 5.47, 53.82], [-7.72, -1.17, 51.95], [-10.51, -1.71, 51.74], [-11.96, 4.4, 49.51], [-8.86, 5.44, 49.59], [-7.75, -1.37, 47.52], [-10.51, -1.76, 47.52], [-11.88, 4.36, 45.45], [-8.85, 5.41, 45.45], [-7.75, -1.37, 43.37], [-10.51, -1.76, 43.37], [-11.88, 4.36, 41.29], [-8.85, 5.41, 41.29], [-7.75, -1.37, 39.22], [-10.51, -1.76, 39.22], [-11.96, 4.41, 37.23], [-8.86, 5.46, 37.14], [-7.75, -1.14, 34.93], [-10.54, -1.68, 34.99], [-12.06, 4.62, 33.19], [-8.9, 5.55, 33.04]], "largest_force_eV_per_A": 0.025}, "notes_on_the_results": {"warnings": ["The comparison with measurements had no search of the whole zone, and took every spin–orbit shift from r²SCAN, so it doesn't test how the edges of GeTe are found here."]}, "run_times": ["structure search with the learned potential PET-MAD and D3 (220 atoms): 279 s on 16 vCPUs (AMD EPYC).", "r²SCAN+rVV10 potentials and edges of a bulk crystal in our DFT code, 2 runs (2 to 6 atoms): 5 to 11 s each on 16 vCPUs (AMD EPYC).", "HSE06 band edges of a bulk crystal in our DFT code, 2 runs (2 to 6 atoms): 9 to 11 s each on 16 vCPUs (AMD EPYC).", "r²SCAN+rVV10 relaxation of a slab in our DFT code, 3 runs (88 to 220 atoms): 120 to 1,091 s each on 16 vCPUs (AMD EPYC).", "r²SCAN+rVV10 single point of a slab in our DFT code (220 atoms): 572 s on 60 vCPUs (Intel Xeon).", "r²SCAN+rVV10 single point of a slab in our DFT code, 2 runs (88 to 132 atoms): 102 to 238 s each on 16 vCPUs (AMD EPYC).", "HSE06 band edges of MoSe₂, at listed points and over the zone, in our DFT code (6 atoms): 13 s on 16 vCPUs (AMD EPYC).", "HSE06 band edges of GeTe, at listed points and over the zone, in our DFT code (2 atoms): 11 s on 16 vCPUs (AMD EPYC).", "HSE06 band edges of GeTe over the zone, without and with spin–orbit coupling, each started from r²SCAN, in our DFT code (2 atoms): 110 s on 16 vCPUs (Intel Xeon)."]}